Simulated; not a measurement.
{"reaction": "Ir(EtCp)(chd) + CH3 → Ir(cyclo[C(CH2CH2)CHCHCHCH])(chd) + CH4", "what": "Abstraction in the gas: CH3 takes H from C.", "abbreviations": {"EtCp": "ethylcyclopentadienyl, C7H9", "chd": "1,3-cyclohexadiene, C6H8"}, "about": "One reaction of two uncharged molecules in the gas. The first is a precursor for atomic layer or chemical vapour deposition, a fragment of one or the product of its earlier exchanges, and the other a co-reactant, etchant, by-product or radical that it may meet. Such reactions run where doses overlap, and are only analogues of those on a surface. The reaction was listed by rule, so the same pair may react faster in another way, and its molecules may never have been made. Each is taken as a monomer, though some, such as BH3 and many of Al's, dimerise. Formulas show which atoms are joined, and no multiple bonds.", "method": {"program": "PySCF 2.15.1, in Gaussian basis sets with density fitting. Elements beyond Kr have scalar-relativistic core potentials, and lighter ones no relativity.", "search": "The learned potential OrbMol-v2 searched each molecule's shapes, conformers and spins. It sought the path from random guesses with the bonds half made, and by drawing the free molecules together, and followed each saddle down on both sides. Isomers of one complex are taken to interconvert freely.", "structures": "The lowest few forms of each molecule and the lowest path's saddles were relaxed in ωB97X-D3(BJ), in def2-TZVP with def2-SVP on C and H. So were that path's intermediates, and the reactants' complex and the deepest one where the potential binds them by over 34 kJ/mol, in one whole spin. That functional also gave the harmonic vibrations (by finite differences), the dipoles, the Mayer bond orders and the Hirshfeld charges, whose free atoms are spherical, spin-restricted Hartree–Fock ones.", "energies": "Single points on those structures in def2-TZVPD, with no counterpoise correction. ωB97M-V is the main method, and each molecule has the spin that is lowest in it. Open shells are unrestricted, and so is a singlet saddle, pair's complex or molecule with a partly filled d shell, where ωB97X-D3(BJ) finds that lower. Those states were tested for stability only in that functional, from which the others start. The d⁰ molecules of Cr, Ru and Os were tested too, unless a doubt says otherwise, but are taken as open shells only where all four functionals prefer that by 8 kJ/mol or more, since exact exchange favours it. Other singlet molecules are restricted and untested. r²SCAN has no exact exchange, and usually puts barriers too low. Spin–orbit coupling is left out, but for the levels of free O, OH and halogen atoms, which are from separate first-order PBE0 runs in our DFT code.", "thermal_terms": "Ideal gases at 1 bar, of rigid rotors with unscaled harmonic vibrations, each in one conformer. The entropy of modes under about 100 cm⁻¹ is damped by Grimme's formula. All the methods share these terms.", "rates": "Transition-state theory from the free reactants over each saddle, with Eckart's tunnelling. That is in series with their meeting, as hard spheres 5 Å across, and with the products' parting, by detailed balance with such a meeting (or for a single product, with its falling apart at kT/h). They're forward rates, in the limit of high pressure, with any complex in a steady state. An error of 10 kJ/mol changes one eightfold at 300 °C. The shared entropies' error can be tenfold too, and isn't in the spread."}, "known_errors": ["Against measurements on small molecules, ωB97M-V missed three of our five marks. Its reaction enthalpies are off by 7 kJ/mol on average (8%) in 27 cases with no transition metal, which passed, and by 20 (24%) in 14 with one, which missed. Its 16 rates of abstraction are off threefold on average, which passed. Its 12 other rates are off twentyfold, and their changes between like cases by 106%, which missed. The worst are its only two of transition metals: Ti(NMe2)4 with NH3 is ten million times too slow, for no known reason, and Fe(CO)4 with H2, which changes spin, 20,000 times too fast. Its 20 activation energies are off by 7 kJ/mol (42%), which missed. In that order CCSD(T), which lacks that Ti case, is off by 6%, 16%, elevenfold, eightfold and 21%. Four more cases have no calculated rate. Nearly all the rates are of silanes and germanes, and none is of Mo, W, Ru, Rh or Ir, nor of an exchange between centres, a silylation, an addition to an oxo or a transfer of O.", "In 47 random cases with a rate, most of them small, a separate search from other random starts gave one over ten times higher in 1 (2%), by 300,000 times, and over ten times lower in 2.", "DFT refines only the potential's lowest saddle for a stage, unless that fails. "], "molecules": {"Ir(EtCp)(chd)": {"spin": "singlet", "reacting_bonds": ["C–H 1.10 Å, order 0.97"], "charges_e": ["Ir +0.15", "C -0.12"], "dipole_D": 1.07, "symmetry_number": 1}, "CH3": {"spin": "doublet", "dipole_D": 0.0, "symmetry_number": 6}, "Ir(cyclo[C(CH2CH2)CHCHCHCH])(chd)": {"spin": "doublet", "charges_e": ["Ir +0.15"], "dipole_D": 1.18, "symmetry_number": 1}, "CH4": {"spin": "singlet", "reacting_bonds": ["C–H 1.10 Å, order 1.00"], "dipole_D": 0.0, "symmetry_number": 12}}, "reaction_enthalpy_at_298_K_kJ_mol": {"ωB97M-V": -15.9, "PW6B95-D3(BJ)": -19.1, "PBE0-D3(BJ)": -17.9, "r²SCAN-D4": -18.2, "range": "3.2 kJ/mol, 18% of their mean size", "signs": "agree"}, "of_which_zero_point_kJ_mol": 0.2, "reaction_entropy_at_298_K_J_mol_K": -1.3, "ωB97M-V_reaction_free_energy_at_1_bar_kJ_mol": {"100 °C": -15.4, "200 °C": -15.4, "300 °C": -15.3, "400 °C": -15.3}, "paths": [{"whole_spin": "doublet", "tries": 224, "path": "The lowest found. A lower one may exist.", "stages": [{"saddle_between": "the reactants' complex and the products' complex, by descents on the potential, whose saddle is like this one", "imaginary_mode_cm-1": "1855i", "enthalpy_over_the_free_reactants_at_298_K_kJ_mol": {"ωB97M-V": 56.2, "PW6B95-D3(BJ)": 45.2, "PBE0-D3(BJ)": 42.6, "r²SCAN-D4": 43.4, "range": "13.6 kJ/mol, 29% of their mean size", "signs": "agree"}, "of_which_zero_point_kJ_mol": -3.0, "entropy_at_298_K_J_mol_K": -140.8, "parting": ["C–H 1.33 Å, order 0.53"], "forming": ["C–H 1.37 Å, order 0.54"], "charge_on_the_first_reactants_atoms_e": 0.03, "spin_on_them": 0.51, "structure_Å": "Ir 0.00 0.00 0.00; C 3.57 0.50 0.31; H 4.63 0.77 0.30; H 3.57 -0.78 -0.02; H 3.01 0.99 -0.51; C 2.90 0.67 1.66; H 2.98 1.73 1.97; H 3.46 0.10 2.42; C 1.45 0.27 1.73; C 0.34 1.16 1.89; H 0.41 2.25 1.96; C -0.86 0.38 1.99; H -1.87 0.77 2.13; C -0.50 -1.00 1.89; H -1.18 -1.84 1.96; C 0.92 -1.06 1.70; H 1.51 -1.97 1.61; C 0.74 -0.25 -1.96; H 1.81 -0.38 -2.16; C 0.13 1.04 -1.83; H 0.71 1.97 -1.93; C -1.25 0.97 -1.41; H -1.69 1.93 -1.11; C -2.21 0.02 -2.12; H -2.49 0.43 -3.10; H -3.14 -0.04 -1.53; C -1.56 -1.36 -2.25; H -2.16 -2.13 -1.73; H -1.49 -1.68 -3.31; C -0.16 -1.33 -1.64; H 0.30 -2.32 -1.52; C 3.61 -2.10 -0.36; H 2.58 -2.35 -0.65; H 3.95 -2.63 0.54; H 4.33 -2.16 -1.19"}], "lowest_complexes_found": [{"what": "the reactants' complex", "enthalpy_over_the_free_reactants_at_298_K_kJ_mol": {"ωB97M-V": -4.3, "PW6B95-D3(BJ)": -5.1, "PBE0-D3(BJ)": -5.0, "r²SCAN-D4": -3.9, "range": "1.2 kJ/mol, of values near zero", "signs": "agree"}, "entropy_at_298_K_J_mol_K": -106.3, "parting": ["C–H 1.10 Å, order 0.96"], "forming": ["C–H 3.38 Å, order 0.00"], "charge_on_the_first_reactants_atoms_e": 0.0, "spin_on_them": 0.03}]}], "rates": {"°C": [100, 200, 300, 400], "log10_rate_constant_cm3_per_molecule_and_s": {"ωB97M-V": [-20.5, -19.2, -18.3, -17.5], "PW6B95-D3(BJ)": [-19.0, -18.0, -17.3, -16.7], "PBE0-D3(BJ)": [-18.7, -17.7, -17.0, -16.5], "r²SCAN-D4": [-18.8, -17.8, -17.1, -16.5], "range": [1.8, 1.5, 1.3, 1.0]}, "ωB97M-V_log10_chance_per_collision": [-11.3, -10.0, -9.1, -8.4], "ωB97M-V_limited_at_300_°C_by": "a saddle", "ωB97M-V_tunnelling_factor_at_the_highest_saddle": [16.0, 4.8, 2.8, 2.1]}, "run_times": ["search over shapes, conformers and spins, with the learned potential OrbMol-v2, 2 runs (30 to 31 atoms): 160 to 228 s each on 16 vCPUs (AMD EPYC).", "ωB97X-D3(BJ) relaxations and vibrations, and single points in four functionals, in PySCF, 2 runs (30 to 31 atoms): 3,992 to 8,925 s each on 16 vCPUs (AMD EPYC).", "search over shapes, conformers and spins, with the learned potential OrbMol-v2, 2 runs (4 to 5 atoms): 9 to 13 s each on 4 vCPUs (AMD EPYC, Intel Xeon).", "ωB97X-D3(BJ) relaxations and vibrations, and single points in four functionals, in PySCF, 2 runs (4 to 5 atoms): 15 to 17 s each on 4 vCPUs (AMD EPYC).", "search for a reaction's path, with the learned potential OrbMol-v2, 2 runs (35 atoms): 1,127 to 2,268 s each on 16 vCPUs (AMD EPYC).", "ωB97X-D3(BJ) saddle search and vibrations, and single points in four functionals, in PySCF (35 atoms): 7,430 s on 16 vCPUs (Intel Xeon).", "ωB97X-D3(BJ) relaxation of a complex, its vibrations, and single points in four functionals, in PySCF (35 atoms): 7,412 s on 16 vCPUs (AMD EPYC)."]}